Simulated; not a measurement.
{"film": "amorphous In₂O₃ (in cells of 150 atoms)", "atoms_in_a_cell": {"In": 60, "O": 90}, "method": "Plane-wave PAW calculations in our DFT code, on periodic amorphous cells of 52 to 72 metal atoms, which a learned potential quenched and r²SCAN relaxed. The other methods are single points there, and the nuclei are at rest. DD-PBE0 has 1/ε∞ of exact exchange, and HISS is a double range-separated hybrid. DD-RSH-CAM has Thomas and Fermi's range here, counting any filled outer d shells, which isn't fitted to ε(q) as the published method's is. In the gaps that share is 0.238 and that range 1.28 Å⁻¹, while for ε∞ DD-PBE0's share is 1.11 over r²SCAN's ε∞ of the cell. The structures are from the one k-point (¼, ¼, ¼), and the levels and masses from a 2×2×2 mesh that includes Γ. Permittivities are by perturbation theory, with the field on a shifted 2×2×2 mesh in r²SCAN, and at that one k-point in DD-PBE0, which lowered a hybrid's ε∞ by 1% in a cell of InGaZnO₄. The middle of the smooth cutoff is at 540 eV, or 510 in the hybrids and 570 in TASK, and the ageing's trials were at 330.", "film's_making": "The film is modelled by 6 cubic and periodic cells of 150 atoms, with no surface and no hydrogen of their own. They're fully oxidised (In at +3), so no cation dopes them, and they have no carriers. A learned potential cooled each from a melt, at 30 K/ps from 1,900 to 700 K, at no pressure. 6 more of this film's cells were dropped for beginning to crystallise. r²SCAN relaxed the cells to zero pressure, though a cube keeps a shear stress, mostly of 1 to 2 GPa, and aged them: it put a vacancy (neutral, and +2) or a proton at each O, or a hydride beside each metal atom, relaxed, undid that and relaxed again, and kept forms that were over 0.04 eV lower with no O–O or metal–metal bond. A wider search can still find lower ones. A sputtered or ALD film isn't made so, and its structure may differ.", "definitions": "The gap is from the highest filled level to the lowest empty one. The former is a localised tail state, so it isn't a Tauc gap. An edge's zero is the electrostatic potential within 0.5 Å of the O nuclei, less the free atom's, as a mean. It depends on the PAW datasets, so only changes between films in one method mean anything. Those aren't band offsets, since the zero moves with O's neighbours, as a core level does. The mass is the mean of three at the conduction band's minimum, with no carriers. The ions' part is harmonic and at fixed strain, and one soft mode can raise it greatly, so a film's is its cells' median. A metal atom is bonded to each O within 2.65 Å for In. The number of atoms that a state is spread over is the inverse of the sum of their shares' squares. Bragg strength is the mean of the three largest |⟨exp(ik·r)⟩|², and crystal-like atoms are counted by Steinhardt's q₆, each for the more ordered of the cations and the anions. A cell that passed 0.35 or 25% was dropped.", "known_errors": "The following tests are of the same methods in amorphous In–Ga–Zn oxides, and not in this film. In one cell of InGaZnO₄, Γ alone gave gaps within 0.05 eV (1.1%) of this mesh's in r²SCAN, TASK, HSE06, PBE0, DD-RSH-CAM and G₀W₀, and finer meshes raised r²SCAN's ε∞ by 0.4%. G₀W₀'s gap there, at Γ, was 21% wider from HSE06 than from r²SCAN. Before any ageing, eight cells of InGaZnO₄ that were three times as large had mean gaps at Γ 11 ± 4% narrower in r²SCAN and 7 ± 2% in HSE06 than eight of 168 atoms (with standard errors). So the gap isn't converged in size, probably since a larger cell holds a deeper tail state. In r²SCAN those cells were 1.3 ± 0.8% denser, and their mean bonds 0.1 to 0.2% longer. For ten cells drawn at random across the films, r²SCAN in VASP (at 600 eV, with its own PAW datasets) gave gaps at Γ 1.2 to 2.7% narrower than our DFT code's, and pressures of 0.8 to 1.1 GPa, which our DFT code's stiffnesses turn into 0.8 to 1.2% more volume. With harder datasets, at 750 eV and Γ alone, one of them had −0.6 GPa.", "lab_check": "Measured amorphous oxides with Sn, Si or Mg were compared with the nearest of our films, or with a mean of two. Films with W, Al, Hf or any other added cation weren't checked, nor were any masses, edges or permittivities. Four densities, of In–Si and In–Sn oxides, were 7.2% off in r²SCAN (root mean square), and their changes by 60% of the measured ones, which misses our bars of 5 and 50%. In–Si's three were 5 to 9% too high and In–Sn's 4% too low, but they were measured in different ways. With no bar set, ours were 16 and 21% denser than an ALD Sn–Zn oxide and SnO₂ from solution. The peaks of nine In–O, Sn–O and Zn–O bond lengths were 0.8% off (root mean square), within our bar of 2%. Against six measured gaps of oxides with Sn or Mg, HSE06's were 17 to 45% too narrow (31% on average), which misses our bar of 15%, r²SCAN's 63% and TASK's 36%, while DD-RSH-CAM's were on average 18% too wide. HISS's and DD-PBE0's were 12 and 15% off, either way (root mean squares). No method gave the changes from film to film better than guessing none, though the papers' ways of reading a gap differ by about as much as their films do. A measured gap is an extrapolated onset, which leaves out the tail states that set these.", "cell": 2, "structure_in_r²SCAN": {"cube's_side_Å": 12.608, "positions_Å": ["In 2.400 8.319 11.569", "In 12.470 5.806 9.817", "In 11.336 9.100 4.771", "In 5.348 12.294 1.967", "In 9.982 3.379 10.887", "In 8.907 6.434 11.527", "In 2.279 7.818 5.628", "In 3.270 6.034 8.768", "In 0.760 8.869 8.385", "In 9.391 6.355 5.115", "In 7.999 10.406 3.239", "In 7.502 9.298 0.190", "In 3.431 1.473 4.469", "In 5.670 3.321 7.445", "In 9.336 4.623 8.120", "In 5.778 7.411 10.659", "In 6.832 0.822 5.314", "In 6.739 3.789 10.953", "In 0.223 6.168 3.728", "In 8.538 4.607 1.604", "In 6.806 4.351 4.337", "In 7.796 0.306 11.771", "In 1.083 2.434 11.346", "In 6.909 6.463 7.311", "In 9.351 2.637 5.779", "In 12.380 5.367 6.699", "In 1.766 11.410 12.355", "In 0.938 12.209 3.102", "In 4.582 3.293 1.560", "In 11.962 5.369 0.621", "In 10.990 11.484 10.188", "In 4.128 11.043 5.199", "In 6.017 6.418 1.091", "In 11.611 1.910 8.194", "In 4.507 9.446 1.647", "In 1.775 12.497 9.452", "In 7.955 9.910 6.521", "In 10.805 3.693 3.258", "In 1.407 3.471 2.333", "In 7.571 10.246 9.693", "In 8.614 0.431 8.182", "In 10.047 7.710 2.062", "In 2.140 3.074 8.126", "In 8.335 0.918 2.330", "In 4.569 9.057 7.813", "In 4.205 1.880 10.602", "In 1.034 8.990 1.907", "In 2.853 4.860 11.950", "In 0.833 11.378 6.244", "In 0.359 2.239 5.232", "In 3.200 6.443 2.606", "In 10.250 7.984 8.518", "In 11.067 1.558 0.794", "In 11.686 8.632 11.367", "In 10.617 11.031 1.285", "In 3.329 4.565 5.360", "In 5.160 0.055 8.025", "In 5.655 7.928 4.719", "In 10.546 12.286 5.053", "In 4.822 10.953 11.115", "O 8.861 0.462 6.029", "O 10.586 6.947 10.321", "O 3.358 1.195 8.561", "O 0.073 3.301 7.024", "O 5.401 0.122 10.177", "O 1.383 5.134 8.509", "O 4.447 1.514 2.655", "O 4.154 11.007 7.366", "O 0.622 4.927 11.607", "O 7.123 11.411 7.837", "O 6.653 5.743 11.754", "O 6.982 12.419 3.504", "O 0.610 9.165 6.172", "O 12.267 0.564 6.340", "O 5.207 3.438 5.325", "O 1.206 5.652 1.874", "O 3.793 4.419 7.496", "O 11.040 5.784 2.530", "O 11.588 2.146 11.490", "O 9.873 4.736 12.527", "O 4.118 5.413 0.948", "O 11.664 9.147 2.598", "O 4.309 10.890 3.180", "O 10.537 10.321 11.892", "O 7.407 4.429 7.112", "O 2.415 2.651 5.866", "O 2.873 8.152 1.077", "O 3.986 9.005 5.558", "O 3.240 4.134 3.215", "O 9.609 11.852 3.134", "O 7.890 8.235 10.972", "O 1.421 1.613 3.431", "O 0.301 11.941 10.904", "O 12.254 11.171 4.444", "O 9.078 9.549 1.540", "O 7.048 6.327 5.103", "O 5.577 8.266 12.598", "O 8.751 12.055 10.081", "O 8.738 9.294 8.331", "O 2.314 3.102 0.480", "O 0.788 1.803 9.254", "O 12.042 7.007 7.977", "O 9.424 2.655 1.881", "O 0.097 4.053 4.103", "O 10.734 0.088 8.554", "O 0.849 7.726 10.258", "O 11.511 6.938 5.183", "O 9.478 0.170 0.536", "O 3.950 6.474 4.746", "O 10.858 1.929 4.466", "O 2.860 10.240 10.824", "O 0.732 9.354 12.472", "O 6.824 9.785 4.776", "O 5.111 3.053 12.163", "O 5.501 9.383 9.717", "O 5.172 7.610 2.663", "O 6.509 10.279 1.750", "O 2.731 3.476 10.342", "O 6.332 8.388 6.876", "O 8.243 6.711 1.134", "O 3.523 6.620 10.846", "O 8.920 4.772 3.716", "O 9.504 2.441 7.887", "O 6.466 4.468 2.176", "O 9.919 10.328 5.766", "O 2.280 12.112 4.900", "O 8.483 4.831 10.041", "O 11.135 4.147 9.281", "O 12.124 12.525 1.529", "O 2.507 0.696 11.368", "O 6.764 0.826 0.903", "O 10.290 4.569 6.136", "O 9.372 8.156 4.018", "O 6.929 10.911 11.601", "O 1.491 5.840 5.587", "O 9.036 6.668 7.333", "O 11.522 9.532 9.331", "O 5.383 6.574 8.772", "O 4.846 0.388 5.612", "O 5.536 3.120 9.468", "O 12.053 3.298 1.499", "O 4.158 11.256 0.441", "O 8.231 2.301 11.203", "O 1.636 7.800 3.561", "O 7.770 2.455 4.423", "O 6.666 1.431 7.401", "O 1.294 10.950 8.188", "O 11.112 7.295 0.280", "O 2.746 7.920 7.864", "O 1.793 10.928 1.795"], "greatest_shear_stress_from_being_held_cubic_GPa": 1.7}, "network_in_r²SCAN": {"percent_of_atoms_by_their_number_of_bonds": {"In": {"5": 45, "6": 52, "7": 3}, "O": {"3": 28, "4": 72}}, "bonds'_quartiles_Å": {"In–O": [2.118, 2.165, 2.237]}, "percent_of_linked_polyhedra_that_share": {"a corner": 65, "an edge": 35, "a face": 1}, "radius_of_a_cell's_widest_void_to_the_nuclei_Å": 2.5, "Bragg_strength": 0.35, "percent_of_crystal-like_atoms": 2, "mean_Bader_charges_e": {"In": 1.93, "O": -1.29}}, "edge_states_in_HSE06": {"highest_filled": {"atoms_that_it_is_spread_over": 4, "percent_on": {"In": 5, "O": 95}}, "lowest_empty": {"atoms_that_it_is_spread_over": 141, "percent_on": {"In": 47, "O": 53}}}, "warnings_on_these_values": ["permittivities: soft_polar_mode", "DD-PBE0's ε∞: coarse_field_mesh"], "values": {"gap, in eV": {"r²SCAN": 0.78, "TASK": 1.63, "HSE06": 1.74, "HISS": 2.67, "DD-PBE0": 2.32, "DD-RSH-CAM": 3.02}, "valence edge against a reference at the O atoms, in eV": {"r²SCAN": -10.26, "TASK": -10.78, "HSE06": -11.0, "HISS": -12.05, "DD-PBE0": -11.33, "DD-RSH-CAM": -12.06}, "conduction edge against a reference at the O atoms, in eV": {"r²SCAN": -9.49, "TASK": -9.14, "HSE06": -9.26, "HISS": -9.38, "DD-PBE0": -9.01, "DD-RSH-CAM": -9.04}, "electron's effective mass, in m₀": {"r²SCAN": 0.184, "TASK": 0.234, "HSE06": 0.208}, "optical permittivity ε∞": {"r²SCAN": 4.59, "DD-PBE0": 4.13}, "ions' part of the static permittivity": {"r²SCAN": 11.2}, "density, in g/cm³": {"r²SCAN": 6.9}, "mean In–O bond, in Å": {"r²SCAN": 2.184}, "mean number of bonds of In": {"r²SCAN": 5.58}, "mean number of bonds of O": {"r²SCAN": 3.72}}, "ageing_in_r²SCAN": {"trials": 330, "distinct_lower_forms_found,_summed_over_their_rounds": 0, "lower_forms_taken": 0, "each_cell's_fall_in_energy_eV": [0.0], "like_trials_afterwards_at_random_sites": 24, "falls_of_over_0.04_eV_in_those": []}, "note_on_the_runs": "A run of the ageing, or of its test, holds up to about 50 relaxations, of which only the longest gives the steps and atoms below. A figure in a warning there is one run's.", "run_times": ["anneals by molecular dynamics, and relaxations with a learned potential, and not DFT, 3 runs (150 atoms): 84 to 681 s each on one shared H100.", "r²SCAN relaxation of the atoms and the volume, in our DFT code (150 atoms): 33 s on 16 vCPUs (AMD EPYC).", "rough r²SCAN relaxations that age the cell, in our DFT code, 110 runs (149 to 151 atoms): 194 to 1,225 s each on 8 vCPUs (AMD EPYC, AMD EPYC 9755, Intel Xeon).", "permittivities by perturbation theory, in r²SCAN and then DD-PBE0, in our DFT code (150 atoms): 66 s on one H100.", "single points in r²SCAN, TASK, HSE06, HISS, DD-PBE0, DD-RSH-CAM, with the search for lower states, in our DFT code (150 atoms): 150 s on one H100.", "effective masses by perturbation theory, in r²SCAN, TASK and HSE06, in our DFT code (150 atoms): 20 s on one H100.", "r²SCAN relaxations that test the cell's ageing, in our DFT code (151 atoms): 2,590 s on 16 vCPUs (Intel Xeon)."]}